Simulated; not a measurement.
{"formula": "La3Au5Zn6", "space_group": "Immm", "property": "Bader charges", "method": {"name": "r²SCAN, with Bader's analysis of the density", "program": "our DFT code", "known_error": "In our tests on over 100 crystals, our DFT code's and VASP's mean charges of an element differed by 0.01 e in the median, and by about 0.3 e at most, in perchlorates, where our DFT code's match a calculation with all the electrons."}, "notes": ["Sites are numbered by element in the order of the structure's list, and are given only where an element's atoms differ by 0.05 e or more.", "A Bader charge is not an oxidation state: in a salt it's usually smaller, and in an alloy it also counts how the atoms share the space.", "Our own script averages the atoms' charges, and gives any maximum of the density on a bond between two like atoms of a non-metal or metalloid to those atoms.", "Electrons between the atoms, as in an electride, count as an atom's unless the density has a maximum there.", "The values leave out spin–orbit coupling."], "structure": {"cell": {"a": 4.463, "b": 9.501, "c": 13.306}, "sites": [["La", "2a", 0, 0, 0], ["La", "4i", 0, 0, 0.2922], ["Au", "2d", 0.5, 0, 0.5], ["Au", "8l", 0, 0.3497, 0.3437], ["Zn", "4h", 0, 0.1792, 0.5], ["Zn", "8l", 0, 0.2916, 0.1331]], "relaxed_in": "r²SCAN", "starting_structure": "a guess, made by putting other elements into another crystal's structure, and relaxing or resizing it with learned potentials"}, "values": {"mean_charges_e": {"La": 1.57, "Au": -1.13, "Zn": 0.16}, "charges_of_unlike_sites_e": {"La1": 1.62, "La2": 1.55, "Au1": -1.17, "Au2": -1.12, "Zn1": 0.24, "Zn2": 0.12}, "mean_basin_volumes_Å3": {"La": 21.7, "Au": 25.3, "Zn": 15.1}}, "ground_state": {"method": "r²SCAN", "program": "our DFT code", "energy_above_hull_meV_per_atom": 0, "magnetic_order": "none"}, "run_times": {"this_property": ["Our DFT code, r²SCAN single point with Bader charges (14 atoms, 324 k-points): 19 s on 16 vCPUs (AMD EPYC)."]}}